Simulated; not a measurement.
{"formula": "Y6BSe3S2", "space_group": "C2/m", "property": "plasma frequency and Fermi velocity", "method": {"name": "r²SCAN", "program": "The DFT code and BoltzTraP2 26.3.1", "known_error": "In our tests on 28 metals, its plasma frequencies missed the measured ones by 13% in the median and were mostly too high, most of all in the magnets Fe and FeSn, at 1.7 and 2.6 times the measured."}, "notes": ["BoltzTraP2 interpolated the bands from 582 irreducible k-points. The sums over the Fermi surface are at 300 K, without spin–orbit coupling. The plasma frequency is Drude's, unscreened. All electrons are taken to have one mean free path λ, which isn't calculated. Correlations that make electrons heavier are left out."], "structure": {"cell": {"a": 6.865, "b": 11.875, "c": 6.984, "beta": 109.06}, "sites": [["Y", "4i", 0.2359, 0, 0.7756], ["Y", "8j", 0.2296, 0.1559, 0.2219], ["B", "2a", 0, 0, 0], ["Se", "2d", 0, 0.5, 0.5], ["Se", "4h", 0, 0.1722, 0.5], ["S", "4g", 0, 0.3341, 0]], "relaxed_in": "r²SCAN", "starting_structure": "a guess, made by putting other elements into another crystal's structure, and relaxing or resizing it with learned potentials"}, "values": {"plasma_frequency_eV": 3.98, "rms_fermi_velocity_1e5_m_per_s": 6.26, "resistivity_times_mean_free_path_1e-16_ohm_m2": 20.1, "lowest_plasma_frequency_eV": 3.34, "highest_plasma_frequency_eV": 4.3, "resistivity_times_mean_free_path_along_best_axis_1e-16_ohm_m2": 17.0, "resistivity_times_mean_free_path_along_worst_axis_1e-16_ohm_m2": 28.4}, "ground_state": {"method": "r²SCAN", "program": "dft", "energy_above_hull_meV_per_atom": 0, "magnetic_order": "none"}, "notes_on_the_results": {"notes": ["The plasma frequency is 4.30 eV along b, 4.24 along a and 3.34 normal to the ab plane, with a root mean square of 3.98. On their own k-mesh, these sums have 0.35 states per eV and atom at the Fermi level.", "The resistivity times λ is 17.0 × 10⁻¹⁶ Ω m² along b, 18.1 at 2° from a and 28.4 at 2° from the normal to the ab plane, with a harmonic mean of 20.1."]}, "run_times": {"this_property": ["r²SCAN single point with band energies, 5 runs (12 atoms, 192 k-points): from 13 s (bands at 84 k-points) to 35 s (bands at 582 k-points) on 16 vCPUs (AMD EPYC), summing to 2.1 min.", "BoltzTraP2, band interpolation and Boltzmann transport, 3 runs (12 atoms, 4 bands): from 4 s (84 irreducible k-points) to 5 s (582 irreducible k-points) on 4 vCPUs (AMD EPYC), summing to 14 s.", "Together these used 34 vCPU-minutes."]}}